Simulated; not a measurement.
{"formula": "LaCu9Sn4", "space_group": "I4/mcm", "property": "plasma frequency and Fermi velocity", "method": {"name": "r²SCAN", "program": "The DFT code and BoltzTraP2 26.3.1", "known_error": "In our tests on 28 metals, its plasma frequencies missed the measured ones by 13% in the median and were mostly too high, most of all in the magnets Fe and FeSn, at 1.7 and 2.6 times the measured."}, "notes": ["BoltzTraP2 interpolated the bands from 288 irreducible k-points. The sums over the Fermi surface are at 300 K, without spin–orbit coupling. The plasma frequency is Drude's, unscreened. All electrons are taken to have one mean free path λ, which isn't calculated. Correlations that make electrons heavier are left out."], "caution": "The crystal's structure or ground state is in some doubt; see the notes after the results.", "structure": {"cell": {"a": 8.59, "c": 12.358}, "sites": [["La", "4a", 0, 0, 0.25], ["Cu", "4d", 0, 0.5, 0], ["Cu", "16k", 0.0545, 0.2008, 0], ["Cu", "16l", 0.1083, 0.6083, 0.3267], ["Sn", "16l", 0.1848, 0.6848, 0.1265]], "relaxed_in": "r²SCAN", "starting_structure": "a guess, made by putting other elements into another crystal's structure, and relaxing or resizing it with learned potentials"}, "values": {"plasma_frequency_eV": 2.69, "rms_fermi_velocity_1e5_m_per_s": 4.5, "resistivity_times_mean_free_path_1e-16_ohm_m2": 33.7, "lowest_plasma_frequency_eV": 2.58, "highest_plasma_frequency_eV": 2.9, "resistivity_times_mean_free_path_along_best_axis_1e-16_ohm_m2": 29.5, "resistivity_times_mean_free_path_along_worst_axis_1e-16_ohm_m2": 36.2}, "ground_state": {"method": "r²SCAN", "program": "dft", "energy_above_hull_meV_per_atom": 0, "magnetic_order": "none"}, "notes_on_the_results": {"notes": ["The plasma frequency is 2.58 eV in the ab plane and 2.90 along c, with a root mean square of 2.69. On their own k-mesh, these sums have 0.22 states per eV and atom at the Fermi level.", "The resistivity times λ is 36.2 × 10⁻¹⁶ Ω m² in the ab plane and 29.5 along c, with a harmonic mean of 33.7.", "The remaining notes are on the crystal's structure and ground state.", "Learned potentials relaxed some other structures of this formula and put them higher, and DFT didn't calculate them, so one may still be lower."]}, "run_times": {"this_property": ["r²SCAN single point with band energies, 7 runs (28 atoms, 5×5×5 k-mesh): from 9 s (bands at 27 k-points) to 3.3 min (bands at 320 k-points) on 16 vCPUs, summing to 9.5 min.", "BoltzTraP2, band interpolation and Boltzmann transport, 4 runs (28 atoms, 7 bands): from 5 s (27 irreducible k-points) to 6 s (288 irreducible k-points) on 4 vCPUs (AMD EPYC), summing to 21 s.", "Together these used 2.6 vCPU-hours."]}}